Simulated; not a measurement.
{"formula": "Y2AsTe", "space_group": "P6_3/mmc", "property": "Bader charges", "method": {"name": "r²SCAN+rVV10, with Bader's analysis of the density", "program": "our DFT code", "known_error": "In our tests on over 100 crystals, our DFT code's and VASP's mean charges of an element differed by 0.01 e in the median, and by about 0.3 e at most, in perchlorates, where our DFT code's match a calculation with all the electrons."}, "notes": ["A Bader charge is not an oxidation state: in a salt it's usually smaller, and in an alloy it also counts how the atoms share the space.", "Our own script averages the atoms' charges, and gives any maximum of the density on a bond between two like atoms of a non-metal or metalloid to those atoms.", "Electrons between the atoms, as in an electride, count as an atom's unless the density has a maximum there.", "The values leave out spin–orbit coupling."], "caution": "The crystal's structure or ground state is in some doubt; see the notes after the results.", "values": {"mean_charges_e": {"Y": 1.72, "As": -2.02, "Te": -1.43}, "mean_basin_volumes_Å3": {"Y": 16.3, "As": 34.1, "Te": 40.2}}, "structure": {"cell": {"a": 4.166, "c": 14.221}, "sites": [["Y", "4f", "1/3", "2/3", 0.6081], ["As", "2a", 0, 0, 0], ["Te", "2c", "1/3", "2/3", 0.25]], "relaxed_in": "r²SCAN+rVV10", "starting_structure": "a guess, made by putting other elements into another crystal's structure, and relaxing or resizing it with learned potentials"}, "ground_state": {"method": "r²SCAN+rVV10", "program": "our DFT code", "energy_above_hull_meV_per_atom": 0, "magnetic_order": "none"}, "notes_on_the_results": {"notes": ["The remaining notes are on the crystal's structure and ground state.", "Learned potentials relaxed some other structures of this formula and put them higher, and DFT didn't calculate them, so one may still be lower."]}, "run_times": {"this_property": ["Our DFT code, r²SCAN+rVV10 single point with Bader charges (8 atoms, 576 k-points): 24 s on 4 vCPUs (AMD EPYC)."]}}